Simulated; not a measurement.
{"property": "how strain changes a point defect's energies", "host": "polar orthorhombic HfO2", "formula": "HfO2", "defect": "an interstitial O paired with an interstitial O", "symbol": "O_i–O_i", "method": "Plane-wave PAW DFT, in a supercell of 144 sites with one k-point away from Γ, Gaussian smearing of 0.01 eV and no symmetry, at 0 K and without vibrations, dispersion or spin–orbit coupling. Each charge starts from its own lowest site, structure and spin, which a search of many sites, rebonded shapes and random moves had found in r²SCAN and HSE06, without strain and with an older build. HSE06 relaxed the atoms to 0.005 eV/Å without strain, and to 0.01 at each strain of the series. DD-r²SCAN and r²SCAN each moved the atoms again, without strain. Each method has its own lattice and elastic constants, and its cutoff's middle is 510 eV in HSE06, 570 eV in DD-r²SCAN and 570 eV in r²SCAN. DD-r²SCAN is a dielectric-dependent global hybrid on r²SCAN, whose 21.2% of exact exchange is the inverse of r²SCAN's optical permittivity. Each relaxed cell was searched for lower electronic states. A strained one starts from the unstrained structure and magnetic order, so another form may come lower under strain. Dipoles come from the stress less the perfect supercell's, averaged over the defect's own symmetry. Charged formation energies have Kumagai and Oba's correction, with r²SCAN's static permittivity and its slope in the strain. Their dipoles take the band edge's own slope, in place of the program's estimated offset.", "known_error": "Against measurements, and as a share of their mean size, HSE06 missed the volumes of 12 dopants in Si, Ge, GaAs and diamond by 20% on average, the pressure shifts of 16 levels in Si, Ge, GaAs and InP by 19%, and the traceless dipoles of 6 defects in Si and diamond by 26%, with every clear sign right. Most of those levels' shifts are largely the band's own. No other host was checked, and so no oxide or nitride.", "definitions": "Strain and stress are positive in tension. The conventional cell's a lies along x and its b in the plane of x and y, and tensors are listed as xx, yy, zz, yz, xz and xy. The elastic dipole is minus the formation energy's slope in the strain, with the atoms' chemical potentials fixed. The relaxation volume is that energy's slope in the pressure, where 1 Å³ is 6.24 meV/GPa. It's the crystal's change of volume at a fixed number of sites. An atom's listed neighbours are only its nearest, and may leave out bonds that are over about a tenth longer. A charged defect's values depend on where its electrons go, and have the Fermi level tied to the valence band's top unless they name the conduction band. Where a strain splits either edge, dipoles and slopes take its mean, while the series takes the highest valence state and the lowest conduction one. Under biaxial strain the crystal is a film on the named plane with a free face, and under uniaxial stress a bar along the named direction with free sides, both by linear elasticity. The values hold only for the printed form and its copies under the host's symmetry. Any form on an unlike site or along an unlike bond wasn't strained, though it can lie close in energy and have slopes of the other sign.", "notes": ["By the search it can also take the charge -4, at which it wasn't strained."], "host_crystal": {"space_group": "Pca2_1", "a_b_c_Å": {"HSE06": [5.245, 5.034, 5.061], "DD-r²SCAN": [5.226, 5.017, 5.043], "r²SCAN": [5.246, 5.03, 5.059]}, "volume_per_atom_Å3": {"HSE06": 11.14, "DD-r²SCAN": 11.02, "r²SCAN": 11.12}, "bulk_modulus_GPa": {"HSE06": 222, "DD-r²SCAN": 235, "r²SCAN": 223}, "elastic_constants_in_HSE06_GPa": {"C11": 384, "C12": 146, "C13": 108, "C22": 425, "C23": 134, "C33": 416, "C44": 100, "C55": 93, "C66": 137}, "band_gap_eV": {"HSE06": 6.09, "DD-r²SCAN": 6.9, "r²SCAN": 4.94}, "gap_under_pressure_meV_per_GPa": {"HSE06": 8.8, "DD-r²SCAN": 11.3, "r²SCAN": 11.1}, "dipole_to_add_per_unit_charge_for_the_conduction_band_in_HSE06_eV": [-0.1, 2.9, 3.4, 0.0, 0.0, 0.0]}, "states": [{"charge": 2, "net_spin_μB": 0, "structure_in_HSE06": {"point_group_within_0.1_Å": "1", "in_words": "One O has 1 O at 1.43 Å and 2 Hf at 2.12 to 2.15 Å, and lies 0.58 Å from a site of O, which in the perfect crystal has 3 neighbours at a mean 2.10 Å. One O lies between the sites, with 1 O at 1.43 Å and 2 Hf at 2.11 to 2.12 Å. One O lies between the sites, with 1 O at 1.43 Å and 2 Hf at 2.04 to 2.18 Å. A site of O, which in the perfect crystal has 3 neighbours at a mean 2.10 Å, is empty, with 3 Hf at 2.27 to 2.33 Å from its middle. In all, the count of empty sites is 1, and that of guests and atoms off their own sites 4.", "nearest_atoms_Å": ["O -0.94 0.20 -2.31", "O -0.74 -0.17 -0.94", "O 1.47 0.14 0.46", "O -0.11 -0.04 2.08", "O 2.86 0.42 0.63", "Hf 1.12 1.75 1.66", "Hf -1.64 -1.27 1.38", "Hf -1.84 1.62 -0.98", "Hf 1.06 -1.25 -1.17", "Hf -1.50 -1.22 -3.78"]}, "Bader_charges_and_volumes_in_HSE06": "O -0.72 e and 9.4 Å³; O -0.75 e and 10.0 Å³; O -0.69 e and 9.5 Å³; the perfect host's Hf +2.78 e and 9.7 Å³; the perfect host's O -1.39 e and 11.9 Å³", "elastic_dipole_eV": {"HSE06": [23.8, 20.9, 28.7, 8.9, -1.6, -5.3], "DD-r²SCAN": [23.9, 20.7, 28.7, 9.5, -1.7, -5.6], "r²SCAN": [23.1, 20.9, 28.4, 9.0, -1.6, -5.1]}, "relaxation_volume_Å3": {"HSE06": 17.8, "DD-r²SCAN": 16.8, "r²SCAN": 17.5}, "relaxation_volume_with_the_Fermi_level_at_the_conduction_band_Å3": {"HSE06": 20.6, "DD-r²SCAN": 20.5, "r²SCAN": 21.0}, "slopes_of_the_formation_energy": {"meV_per_%_of_biaxial_strain": {"(0 0 1)": {"HSE06": -279, "DD-r²SCAN": -274, "r²SCAN": -270}}, "meV_per_%_of_strain_under_uniaxial_stress": {"[1 0 0]": {"HSE06": -129, "DD-r²SCAN": -125, "r²SCAN": -119}}}}, {"charge": 0, "net_spin_μB": 0, "structure_in_HSE06": {"point_group_within_0.1_Å": "1", "in_words": "One O has 1 O at 1.42 Å and 2 Hf at 2.09 to 2.12 Å, and lies 0.79 Å from a site of O, which in the perfect crystal has 3 neighbours at a mean 2.10 Å. One O has 1 O at 1.42 Å and 2 Hf at 2.08 to 2.11 Å, and lies 0.72 Å from a site of O, which in the perfect crystal has 3 neighbours at a mean 2.10 Å. One O has 1 O at 1.42 Å and 2 Hf at 2.08 to 2.11 Å, and lies 0.77 Å from a site of O, which in the perfect crystal has 3 neighbours at a mean 2.10 Å. In all, the count of empty sites is 0, and that of guests and atoms off their own sites 4. The host's other largest moves are O by 0.36 Å.", "nearest_atoms_Å": ["O 1.46 -0.41 0.68", "O 1.15 0.01 -0.65", "O -1.16 0.39 0.65", "O -1.45 -0.02 -0.68", "Hf 0.81 -1.43 -2.10", "Hf -2.13 -1.45 0.70", "Hf 0.63 1.50 0.75", "Hf 3.31 -1.43 0.68", "O 0.13 0.48 2.71"]}, "Bader_charges_and_volumes_in_HSE06": "O -0.74 e and 9.4 Å³; O -0.72 e and 9.4 Å³; O -0.74 e and 9.5 Å³", "elastic_dipole_eV": {"HSE06": [14.6, 12.7, 25.8, -0.3, 4.2, -0.1], "DD-r²SCAN": [14.9, 12.6, 25.8, -0.3, 4.5, -0.1], "r²SCAN": [14.8, 12.7, 25.3, -0.3, 4.0, -0.1]}, "relaxation_volume_Å3": {"HSE06": 13.0, "DD-r²SCAN": 12.3, "r²SCAN": 12.8}, "slopes_of_the_formation_energy": {"meV_per_%_of_biaxial_strain": {"(0 0 1)": {"HSE06": -123, "DD-r²SCAN": -120, "r²SCAN": -123}}, "meV_per_%_of_strain_under_uniaxial_stress": {"[1 0 0]": {"HSE06": -67, "DD-r²SCAN": -66, "r²SCAN": -65}}}}, {"charge": -2, "net_spin_μB": 0, "structure_in_HSE06": {"point_group_within_0.1_Å": "1", "in_words": "One O has 1 O at 1.42 Å and 2 Hf at 2.08 to 2.12 Å, and lies 0.69 Å from a site of O, which in the perfect crystal has 3 neighbours at a mean 2.10 Å. One O has 1 O at 1.42 Å and 2 Hf at 2.08 to 2.12 Å, and lies 0.80 Å from a site of O, which in the perfect crystal has 3 neighbours at a mean 2.10 Å. One O lies between the sites, with 3 Hf at 2.05 to 2.09 Å and 4 O at 2.30 to 2.44 Å. A site of O, which in the perfect crystal has 3 neighbours at a mean 2.10 Å, is empty, with 1 Hf at 1.90 Å and 2 Hf at 2.16 to 2.20 Å from its middle. In all, the count of empty sites is 1, and that of guests and atoms off their own sites 4. The host's other largest moves are O by 0.50 Å, O by 0.41 Å, Hf by 0.37 Å and O by 0.35 Å.", "nearest_atoms_Å": ["O -1.77 -0.67 2.10", "O -1.38 0.37 0.09", "O 2.45 0.07 -2.21", "O 2.17 0.44 -0.86", "Hf -2.33 1.28 1.69", "Hf -2.02 -1.20 -1.03", "Hf 0.18 -1.25 1.78", "Hf -2.00 -1.21 4.11", "Hf 3.24 -1.34 -0.83", "Hf 2.87 1.53 -3.62", "Hf 0.27 1.39 -0.73", "O -2.89 0.60 3.73", "O -0.07 -0.41 3.82", "O 0.96 0.54 1.25", "O -0.92 -2.81 2.92"]}, "Bader_charges_and_volumes_in_HSE06": "O -0.72 e and 9.2 Å³; O -0.74 e and 9.7 Å³; O -1.33 e and 10.2 Å³", "elastic_dipole_eV": {"HSE06": [8.7, 17.6, 33.3, -1.0, 0.2, -5.5], "DD-r²SCAN": [9.2, 17.9, 34.1, -1.1, 0.3, -5.8], "r²SCAN": [9.0, 17.4, 33.5, -1.1, 0.3, -5.4]}, "relaxation_volume_Å3": {"HSE06": 14.3, "DD-r²SCAN": 14.0, "r²SCAN": 14.4}, "relaxation_volume_with_the_Fermi_level_at_the_conduction_band_Å3": {"HSE06": 11.4, "DD-r²SCAN": 10.4, "r²SCAN": 10.8}, "slopes_of_the_formation_energy": {"meV_per_%_of_biaxial_strain": {"(0 0 1)": {"HSE06": -70, "DD-r²SCAN": -66, "r²SCAN": -64}}, "meV_per_%_of_strain_under_uniaxial_stress": {"[1 0 0]": {"HSE06": 19, "DD-r²SCAN": 23, "r²SCAN": 21}}}}], "levels": [{"transition": "(+2/0)", "above_the_valence_band_eV": {"HSE06": 1.06, "DD-r²SCAN": 1.33, "r²SCAN": 0.19}, "growth_of_its_distance_from_the_valence_band_meV_per_GPa": {"HSE06": -15, "DD-r²SCAN": -14, "r²SCAN": -15}, "growth_of_its_distance_from_the_conduction_band_meV_per_GPa": {"HSE06": 24, "DD-r²SCAN": 25, "r²SCAN": 26}}, {"transition": "(0/-2)", "above_the_valence_band_eV": {"HSE06": 2.28, "DD-r²SCAN": 2.63, "r²SCAN": 1.44}, "growth_of_its_distance_from_the_valence_band_meV_per_GPa": {"HSE06": 4, "DD-r²SCAN": 5, "r²SCAN": 5}, "growth_of_its_distance_from_the_conduction_band_meV_per_GPa": {"HSE06": 5, "DD-r²SCAN": 6, "r²SCAN": 6}}], "agreement_of_the_methods": "Each of the defect's volumes and slopes has 3 methods. Of the 15 that aren't close to zero, they agree on every sign, and their range is a median 7% of the largest size. They agree on the order of the charges' volumes.", "series_in_HSE06": {"hydrostatic_pressure": {"volume_change_%": [-1.5, 0.0, 1.5], "pressure_GPa": [3.48, 0.0, -3.15], "band_gap_eV": [6.121, 6.085, 6.062], "charge_+2": {"change_in_formation_energy_meV": [368, 0, -367], "the_same_at_the_conduction_band_meV": [439, 0, -414], "mean_distance_from_O_to_its_1_nearest_O_Å": [1.428, 1.431, 1.433]}, "charge_0": {"change_in_formation_energy_meV": [270, 0, -266], "mean_distance_from_O_to_its_1_nearest_O_Å": [1.42, 1.423, 1.425]}, "charge_-2": {"change_in_formation_energy_meV": [296, 0, -286], "mean_distance_from_O_to_its_1_nearest_O_Å": [1.418, 1.42, 1.423], "mean_distance_from_O_to_its_3_nearest_Hf_Å": [2.064, 2.071, 2.076]}, "(+2/0)_above_the_valence_band_eV": [1.008, 1.057, 1.107], "(0/-2)_above_the_valence_band_eV": [2.296, 2.283, 2.273]}, "biaxial_strain_on_(0 0 1)": {"strain_%": [-2.0, -1.0, 0.0, 1.0, 2.0], "stress_GPa": [-10.51, -5.04, 0.0, 4.52, 8.34], "volume_change_per_unit_strain": 1.42, "band_gap_eV": [6.093, 6.098, 6.085, 6.081, 6.102], "rise_of_the_valence_top_beyond_its_mean_slope_meV": [17, -2, 0, -3, -18], "charge_+2": {"change_in_formation_energy_meV": [599, 277, 0, -276, -552], "the_same_at_the_conduction_band_meV": [614, 302, 0, -285, -519], "mean_distance_from_O_to_its_1_nearest_O_Å": [1.427, 1.429, 1.431, 1.433, 1.435]}, "charge_0": {"change_in_formation_energy_meV": [244, 124, 0, -118, -216], "mean_distance_from_O_to_its_1_nearest_O_Å": [1.42, 1.421, 1.423, 1.424, 1.427]}, "charge_-2": {"change_in_formation_energy_meV": [49, 59, 0, -73, -161], "mean_distance_from_O_to_its_1_nearest_O_Å": [1.417, 1.418, 1.42, 1.423, 1.425], "mean_distance_from_O_to_its_3_nearest_Hf_Å": [2.058, 2.064, 2.071, 2.078, 2.086]}, "(+2/0)_above_the_valence_band_eV": [0.879, 0.98, 1.057, 1.136, 1.225], "(0/-2)_above_the_valence_band_eV": [2.186, 2.25, 2.283, 2.306, 2.311]}, "uniaxial_stress_along_[1 0 0]": {"strain_%": [-1.0, 0.0, 1.0], "stress_GPa": [-3.36, 0.0, 3.11], "volume_change_per_unit_strain": 0.54, "band_gap_eV": [6.071, 6.085, 6.102], "charge_+2": {"change_in_formation_energy_meV": [133, 0, -126], "the_same_at_the_conduction_band_meV": [104, 0, -93], "mean_distance_from_O_to_its_1_nearest_O_Å": [1.43, 1.431, 1.431]}, "charge_0": {"change_in_formation_energy_meV": [67, 0, -65], "mean_distance_from_O_to_its_1_nearest_O_Å": [1.423, 1.423, 1.423]}, "charge_-2": {"change_in_formation_energy_meV": [-24, 0, 19], "mean_distance_from_O_to_its_1_nearest_O_Å": [1.42, 1.42, 1.421], "mean_distance_from_O_to_its_3_nearest_Hf_Å": [2.069, 2.071, 2.072]}, "(+2/0)_above_the_valence_band_eV": [1.024, 1.057, 1.088], "(0/-2)_above_the_valence_band_eV": [2.237, 2.283, 2.325]}}, "run_times": ["HSE06 relaxation and search for lower states of the perfect supercell, in the DFT code (144 atoms): 43 s on one H200.", "HSE06 relaxation and search for lower states, in the DFT code, 3 runs (146 atoms): 43 to 49 s each on one H200.", "HSE06 relaxations and searches for lower states under strain of the perfect supercell, in the DFT code, 3 runs (144 atoms): 71 to 142 s each on one H200.", "HSE06 relaxations and searches for lower states under strain, in the DFT code, 3 runs (146 atoms): 266 to 296 s each on one H200.", "DD-r²SCAN relaxation and search for lower states of the perfect supercell, in the DFT code (144 atoms): 57 s on one H100.", "DD-r²SCAN relaxation and search for lower states, in the DFT code, 3 runs (146 atoms): 55 to 57 s each on one H200.", "r²SCAN relaxation and search for lower states of the perfect supercell, in the DFT code (144 atoms): 171 s on 16 vCPUs (AMD EPYC).", "r²SCAN relaxation and search for lower states, in the DFT code, 3 runs (146 atoms): 188 to 304 s each on 16 vCPUs (AMD EPYC)."]}